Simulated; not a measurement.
{"material": "Ama2 Sr₂SnS₄(010) on Cmcm BaZnOS(010)", "family": "junctions of semiconductors and insulators", "design": {"substrate": "BaZnOS", "film": "Sr2SnS4", "fit": 1}, "method": "One abrupt interface between two stoichiometric slabs in vacuum, at 0 K, with the film strained to the substrate. Indices are on the axes of each space group's standard setting. Each crystal was relaxed beforehand in r²SCAN+rVV10 in VASP. The learned potential PET-MAD ranked its faces and endings, and with D3 chose the arrangement, and but for magnetic metals and some other magnets set the film's thinning and inner displacements and each slab's far face, which DFT holds as they are. r²SCAN+rVV10 in our DFT code (PAW, 480 eV, dipole correction) relaxed up to 6 Å on each side of the interface, and the same atoms of each slab alone, for up to three pairs of endings. The values are those of the pair with the highest work of separation less the cost of its two cuts, which is the potential's less what the bare slabs gain in DFT. Band edges are those of the unstrained bulk crystals in HSE06, plus any spin–orbit shift from r²SCAN in VASP, lined up by the atoms' potentials in each slab's middle, and followed to the interface along any field there.", "check_against_measurements": {"summary": "The valence offsets were compared with published measurements on 103 pairs, whatever face was measured, and the conduction offsets on 40, many of them derived from measured gaps. They were 0.91 and 0.93 eV off (root mean square). Half of the valence offsets were within 0.38 eV, but 19 missed by over 1 eV, and the worst by 3.9 eV. Sorted afterwards, those with a face that is said to be made neutral by a partly filled plane, or with a warning of a field, did no better than predicting no change, and those with a gap of over 6 eV were about 1.2 eV off. The work and the dipole are unchecked. About a fifth of the library was added after this comparison: most of its magnets, ordered alloys and semimetals, every crystal of over 24 atoms, and those with Pr, Nd or a noble gas.", "properties": {"valence offset": {"bar": "missed, with a mean error in a change of 0.92 eV, against a bar of 0.35 and 1.76 for predicting no change", "least_change_taken_as_resolved": "0.95 eV"}, "conduction offset": {"bar": "missed, with a mean error in a change of 0.70 eV, against a bar of 0.35 and 1.42 for predicting no change", "least_change_taken_as_resolved": "0.95 eV"}}}, "known_limit": "Our DFT code often warns that a k-mesh, which is shifted off Γ, lacks the crystal's symmetry. For 107 bulk crystals with that warning, the HSE06 gaps were within 0.1 eV of VASP's. Its effect on the slabs is untested.", "warnings": ["Nothing tests how far the two crystals would react in time, or whether this interface could be grown. Other faces, endings or oxygen contents can give very different values."], "caution": "Some of these results are doubtful; see the notes after them.", "substrate": {"formula": "BaZnOS", "space_group": "Cmcm", "lattice_lengths_A": [3.932, 12.838, 6.094], "face": "(010)", "cells_in_the_ending": 1, "outer_planes_before_relaxing": "S, BaZn at 1.2 Å, O₂ at 2.5 Å", "on_the_relaxed_bare_face": "each element's outermost atom lies at a depth of 0.0 Å for S, 1.2 Å for Zn, 1.2 Å for Ba and 2.5 Å for O", "hse06_gap_eV": 3.38, "r2scan_rvv10_gap_without_spin_orbit_coupling_eV": 2.62, "spin_orbit_coupling_included": true, "bare_ionisation_energy_eV": 6.26, "bare_electron_affinity_eV": 2.88}, "film": {"formula": "Sr2SnS4", "space_group": "Ama2", "lattice_lengths_A": [9.994, 10.327, 7.275], "face": "(010)", "cells_in_the_ending": 1, "outer_planes_before_relaxing": "Sr, S₂ at 0.7 Å, Sr at 2.0 Å, SnS₂ at 2.3 Å (the cut goes through a plane of Sr₂, and leaves it partly filled, with Sr)", "on_the_relaxed_bare_face": "each element's outermost atom lies at a depth of 0.0 Å for Sr, 0.1 Å for S and 1.8 Å for Sn", "note": "The lattice lengths are the unstrained crystal's, and the bare levels the strained film's.", "hse06_gap_eV": 3.59, "r2scan_rvv10_gap_without_spin_orbit_coupling_eV": 3.03, "spin_orbit_coupling_included": true, "bare_ionisation_energy_eV": 5.35, "bare_electron_affinity_eV": 1.77}, "fit": "1 cell of Sr₂SnS₄(010) on 3 of BaZnOS(010), with [001] along [10-1], in 71.9 Å² and 128 atoms; the film is strained by +3.8% and −4.8% in the plane and +0.7% along its normal", "values": {"valence_offset_eV": 0.4, "conduction_offset_eV": 0.6, "work_of_separation_J_per_m2": 0.74, "shortest_distance_across_A": 2.88, "interface_dipole_eV": -0.51, "alignment": "staggered (type II), with the lower conduction edge in BaZnOS and the higher valence edge in Sr₂SnS₄"}, "standard_errors": {}, "definitions": {"valence_offset_eV": "The film's valence edge less the substrate's.", "conduction_offset_eV": "The film's conduction edge less the substrate's.", "work_of_separation_J_per_m2": "The energy to part the interface into two relaxed slabs, with the film still strained.", "shortest_distance_across_A": "The shortest distance between an atom of the substrate and one of the film.", "interface_dipole_eV": "How far joining raises the film's levels against the substrate's, from where a common vacuum level puts them."}, "search": ["the learned potential PET-MAD, with D3's dispersion, relaxed 32 placings, and has a work of separation of 0.75 J/m² for this one", "BaZnOS ends, before relaxing and in one cell of its face, in S, BaZn at 1.2 Å, O₂ at 2.5 Å", "Sr₂SnS₄ ends, before relaxing and in one cell of its face, in Sr, S₂ at 0.7 Å, Sr at 2.0 Å, SnS₂ at 2.3 Å (the cut goes through a plane of Sr₂, and leaves it partly filled, with Sr)"], "other_endings": [], "bonding": "shortest distance across 2.88 Å (Sr–S, the film's atom first); contacts within 1.17 times their covalent radii and 0.7 Å of both atoms' shortest: Sr–S 5.6 per nm² at 2.88–3.35 Å, S–Ba 4.2 per nm² at 3.15–3.27 Å, Sr–Zn 1.4 per nm² at 3.33 Å", "structure": {"cell_A": [[3.932, 6.094, 0.0], [-7.864, 6.094, 0.0], [0.0, 0.0, 53.76]], "symbols": "S Ba Zn O O Zn Ba S S Ba Zn O O Zn Ba S S Ba Zn O O Zn Ba S S Ba Zn O O Zn Ba S S Ba Zn O O Zn Ba S S Ba Zn O O Zn Ba S S Ba Zn O O Zn Ba S S Ba Zn O O Zn Ba S S Ba Zn O O Zn Ba S Sr S S Sr Sn S S S S Sn Sr S S Sr Sr S S Sr Sn S S S S Sn Sr S S Sr Sr S S Sr Sn S S S S Sn Sr S S Sr Sr S S Sr Sn S S S S Sn Sr S S Sr", "substrate_atoms": 72, "positions_from_the_learned_potential_A": [[-1.97, 7.62, 7.17], [-1.96, 10.66, 8.34], [-3.93, 7.62, 8.34], [-3.94, 9.17, 9.64], [-3.93, 6.06, 9.62], [-3.93, 4.57, 10.92], [-1.96, 7.62, 10.98], [-5.9, 4.57, 12.12], [-3.93, 7.62, 13.57], [-3.93, 10.67, 14.68], [-1.97, 7.62, 14.79], [-1.97, 9.14, 16.05], [-1.97, 6.09, 16.05], [-1.97, 10.67, 17.32], [-0.0, 7.62, 17.43], [-3.93, 10.67, 18.54], [-1.97, 7.59, 19.97], [-1.98, 10.66, 21.08], [-3.94, 7.6, 21.2], [-3.94, 9.1, 22.47], [-3.99, 6.09, 22.47], [-3.96, 4.55, 23.68], [-1.94, 7.6, 23.9], [-2.02, 10.61, 24.92], [-5.9, 7.62, 7.17], [1.97, 4.57, 8.34], [-0.0, 1.52, 8.34], [-0.0, 3.07, 9.64], [-3.93, 12.15, 9.62], [-3.93, 10.66, 10.92], [-5.89, 7.62, 10.98], [1.97, 4.57, 12.12], [0.0, 1.52, 13.57], [0.0, 4.57, 14.68], [-5.9, 7.62, 14.79], [-5.9, 9.14, 16.05], [-5.9, 6.09, 16.05], [1.97, 4.57, 17.32], [-3.93, 7.62, 17.43], [0.0, 4.57, 18.54], [-5.9, 7.62, 19.95], [1.97, 4.57, 21.08], [0.02, 1.53, 21.21], [0.03, 3.03, 22.5], [-7.83, 6.1, 22.45], [-3.96, 10.65, 23.68], [-5.88, 7.61, 23.88], [2.01, 4.61, 24.92], [-1.97, 1.52, 7.17], [-1.96, 4.57, 8.34], [-0.0, 7.62, 8.34], [-3.94, 3.07, 9.64], [-0.0, 6.06, 9.62], [-0.0, 4.57, 10.92], [-1.96, 1.53, 10.98], [-1.97, 4.57, 12.12], [0.0, 7.62, 13.57], [-3.93, 4.57, 14.68], [-1.97, 1.52, 14.79], [-1.97, 3.05, 16.05], [1.97, 6.09, 16.05], [-1.97, 4.57, 17.32], [-0.0, 1.52, 17.43], [-3.93, 4.57, 18.54], [-1.96, 1.54, 19.99], [-1.95, 4.57, 21.12], [-0.01, 7.61, 21.19], [-0.03, 9.1, 22.47], [0.02, 6.1, 22.46], [0.05, 4.58, 23.74], [1.94, 7.61, 23.83], [-1.96, 4.58, 24.84], [0.34, 2.25, 46.59], [-6.63, 5.58, 46.4], [-1.27, 4.65, 46.49], [-0.1, 6.92, 44.99], [-3.56, 10.11, 44.82], [1.91, 3.74, 44.72], [-2.87, 7.82, 44.87], [-1.2, 1.5, 44.32], [-4.22, 3.77, 44.04], [-1.89, 3.82, 44.31], [-5.33, 6.74, 43.85], [-3.12, 10.95, 42.58], [-0.96, 5.28, 42.61], [1.98, 5.14, 41.93], [-1.89, 8.37, 41.84], [-4.84, 8.3, 41.28], [0.86, 7.77, 41.19], [-1.84, 3.94, 39.96], [-5.67, 6.82, 39.59], [-0.18, 0.72, 39.55], [-4.94, 4.52, 39.57], [0.96, 4.51, 39.08], [-2.14, 6.81, 39.09], [0.23, 6.82, 39.05], [-3.8, 10.04, 38.69], [-5.03, 7.77, 37.45], [1.06, 8.3, 37.37], [0.06, 2.12, 36.74], [-3.87, 5.17, 36.7], [-2.87, 11.34, 36.08], [-1.1, 4.72, 35.99], [0.12, 6.99, 34.76], [-3.7, 9.87, 34.4], [1.79, 3.76, 34.35], [-2.97, 7.56, 34.37], [-1.0, 1.47, 33.88], [-4.11, 3.76, 33.89], [-1.74, 3.77, 33.85], [-5.77, 6.99, 33.49], [-3.07, 10.82, 32.26], [-0.91, 5.25, 32.17], [2.09, 5.27, 31.39], [-2.2, 8.14, 31.34], [-5.16, 8.18, 30.81], [0.54, 7.76, 30.45], [-1.23, 3.39, 29.96], [-5.93, 6.79, 29.03], [-0.43, 0.78, 28.9], [-1.77, 10.46, 29.11], [1.01, 4.47, 28.59], [-2.33, 6.03, 29.02], [-0.09, 6.58, 28.43], [-4.23, 10.33, 27.44], [-4.93, 7.49, 26.9], [0.15, 7.82, 26.41], [-3.85, 4.66, 27.01]], "relaxed_positions_A": [[-1.97, 7.62, 7.17], [-1.96, 10.66, 8.34], [-3.93, 7.62, 8.34], [-3.94, 9.17, 9.64], [-3.93, 6.06, 9.62], [-3.93, 4.57, 10.92], [-1.96, 7.62, 10.98], [-5.9, 4.57, 12.12], [-3.93, 7.62, 13.57], [-3.93, 10.67, 14.68], [-1.97, 7.62, 14.79], [-1.97, 9.14, 16.05], [-1.97, 6.09, 16.05], [-1.97, 10.67, 17.32], [0.0, 7.62, 17.43], [-3.93, 10.67, 18.54], [-1.97, 7.59, 19.98], [-1.98, 10.66, 21.08], [-3.94, 7.6, 21.2], [-3.94, 9.1, 22.46], [-3.99, 6.1, 22.48], [-3.97, 4.55, 23.69], [-1.95, 7.6, 23.89], [-2.03, 10.62, 24.93], [-5.9, 7.62, 7.17], [1.97, 4.57, 8.34], [-0.0, 1.52, 8.34], [-0.0, 3.07, 9.64], [-3.93, 12.15, 9.62], [-3.93, 10.66, 10.92], [-5.89, 7.62, 10.98], [1.97, 4.57, 12.12], [0.0, 1.52, 13.57], [0.0, 4.57, 14.68], [-5.9, 7.62, 14.79], [-5.9, 9.14, 16.05], [-5.9, 6.09, 16.05], [1.97, 4.57, 17.32], [-3.93, 7.62, 17.43], [0.0, 4.57, 18.54], [-5.9, 7.62, 19.96], [1.97, 4.57, 21.09], [0.02, 1.53, 21.21], [0.04, 3.03, 22.5], [-7.83, 6.1, 22.45], [-3.96, 10.66, 23.68], [-5.89, 7.62, 23.87], [2.01, 4.61, 24.93], [-1.97, 1.52, 7.17], [-1.96, 4.57, 8.34], [-0.0, 7.62, 8.34], [-3.94, 3.07, 9.64], [-0.0, 6.06, 9.62], [-0.0, 4.57, 10.92], [-1.96, 1.53, 10.98], [-1.97, 4.57, 12.12], [0.0, 7.62, 13.57], [-3.93, 4.57, 14.68], [-1.97, 1.52, 14.79], [-1.97, 3.05, 16.05], [1.97, 6.09, 16.05], [-1.97, 4.57, 17.32], [0.0, 1.52, 17.43], [-3.93, 4.57, 18.54], [-1.96, 1.54, 20.0], [-1.96, 4.57, 21.13], [-0.01, 7.61, 21.19], [-0.04, 9.1, 22.48], [0.02, 6.11, 22.47], [0.05, 4.58, 23.74], [1.95, 7.61, 23.84], [-1.96, 4.58, 24.84], [0.35, 2.28, 46.6], [-6.63, 5.6, 46.41], [-1.27, 4.67, 46.5], [-0.09, 6.94, 45.0], [-3.56, 10.14, 44.84], [1.91, 3.76, 44.73], [-2.86, 7.84, 44.88], [-1.19, 1.53, 44.33], [-4.21, 3.8, 44.05], [-1.89, 3.85, 44.32], [-5.33, 6.76, 43.86], [-3.12, 10.98, 42.6], [-0.96, 5.3, 42.63], [1.98, 5.16, 41.94], [-1.88, 8.4, 41.86], [-4.84, 8.32, 41.29], [0.87, 7.79, 41.2], [-1.84, 3.97, 39.97], [-5.67, 6.84, 39.61], [-0.17, 0.74, 39.56], [-4.93, 4.54, 39.58], [0.96, 4.54, 39.09], [-2.14, 6.84, 39.1], [0.23, 6.84, 39.06], [-3.8, 10.06, 38.7], [-5.03, 7.79, 37.47], [1.06, 8.32, 37.38], [0.06, 2.14, 36.75], [-3.87, 5.19, 36.71], [-2.87, 11.37, 36.09], [-1.1, 4.74, 36.0], [0.13, 7.01, 34.77], [-3.7, 9.89, 34.41], [1.79, 3.79, 34.36], [-2.97, 7.59, 34.38], [-1.0, 1.49, 33.89], [-4.11, 3.79, 33.91], [-1.73, 3.8, 33.86], [-5.77, 7.01, 33.5], [-3.06, 10.84, 32.27], [-0.91, 5.27, 32.18], [2.08, 5.27, 31.41], [-2.19, 8.16, 31.36], [-5.16, 8.2, 30.79], [0.54, 7.76, 30.43], [-1.22, 3.39, 29.99], [-5.92, 6.79, 29.01], [-0.42, 0.8, 28.83], [-1.76, 10.47, 29.12], [1.01, 4.46, 28.6], [-2.34, 6.02, 29.03], [-0.09, 6.57, 28.42], [-4.22, 10.32, 27.44], [-4.89, 7.48, 26.88], [0.13, 7.82, 26.41], [-3.84, 4.64, 27.01]], "largest_force_eV_per_A": 0.033}, "notes_on_the_results": {"warnings": ["Sr₂SnS₄'s bare levels, and so the dipole, are those of its partly filled plane, and may be far from a real surface's. So may the line-up, where the crystals hardly bond.", "The joined cell has rearranged, moving an atom of S in Sr₂SnS₄ by 1.2 Å, and another search could end elsewhere."]}, "run_times": ["structure search with the learned potential PET-MAD and D3 (128 atoms): 182 s on 16 vCPUs (AMD EPYC).", "r²SCAN+rVV10 potentials and edges of a bulk crystal in our DFT code, 2 runs (8 to 14 atoms): 7 to 10 s each on 16 vCPUs (AMD EPYC, Intel Xeon).", "HSE06 band edges of a bulk crystal in our DFT code, 2 runs (8 to 14 atoms): 10 to 14 s each on 16 vCPUs (AMD EPYC).", "r²SCAN+rVV10 relaxation of a slab in our DFT code, 3 runs (56 to 128 atoms): 28 to 135 s each on 16 vCPUs (Intel Xeon).", "r²SCAN+rVV10 single point of a slab in our DFT code, 3 runs (56 to 128 atoms): 34 to 114 s each on 16 vCPUs (Intel Xeon)."]}